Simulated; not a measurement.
{"formula": "FrAsSe3", "space_group": "P2_1", "property": "effective masses", "method": {"name": "r²SCAN+rVV10 without spin–orbit coupling or phonons, as the bare bands' conductivity masses, averaged over each edge's carriers at 300 K", "program": "The DFT code and BoltzTraP2 26.3.1", "known_error": "In our tests against HSE06 with spin–orbit coupling, r²SCAN's mean masses were 8% off for the electrons of 12 semiconductors and 13% off for the holes of nine, which were mostly too light."}, "notes": ["A carrier's mass is the harmonic mean over directions.", "The distance to the next band is the least at one k-point, among the states within 0.1 eV of the edge.", "Spin–orbit coupling on its heavy atoms can change the masses markedly.", "Coordinates of k are in the reciprocal axes of the conventional cell.", "The remaining notes are on the crystal's structure and ground state.", "Nearly all the compounds of Fr from which the hull is built are copies of like elements' compounds, so a missing competing phase is likelier than usual.", "The gap in r²SCAN+rVV10 is typically 20 to 30% too narrow, by our tests."], "values": {"electron_mass_mₑ": 0.79, "electron_masses_by_direction_mₑ": {"at 20° from the normal to the bc plane": 0.56, "along b": 0.76, "at 20° from c": 1.5}, "electron_density_of_states_mass_mₑ": 1.3, "effective_density_of_conduction_states_at_300_K_per_cm3": 3.6e+19, "conduction_bottom_at": "near k = (0.34, 0, −0.59)", "distance_to_the_next_conduction_band_eV": 0.3, "hole_mass_mₑ": 2.5, "hole_masses_by_direction_mₑ": {"at 20° from [101]": 2.0, "along b": 2.1, "at 10° from [10−1]": 4.3}, "hole_density_of_states_mass_mₑ": 3.6, "effective_density_of_valence_states_at_300_K_per_cm3": 1.7e+20, "valence_top_at": "near k = (0.34, 0, −0.59)", "distance_to_the_next_valence_band_eV": 0.03}, "structure": {"cell": {"a": 5.024, "b": 7.959, "c": 8.714, "beta": 99.73}, "sites": [["Fr", "2a", 0.0622, 0, 0.1864], ["As", "2a", 0.2809, 0.0511, 0.7544], ["Se", "2a", 0.0897, 0.405, 0.4165], ["Se", "2a", 0.4163, 0.6149, 0.4406], ["Se", "2a", 0.4852, 0.8349, 0.8991]], "relaxed_in": "r²SCAN+rVV10", "starting_structure": "a guess, made by putting other elements into another crystal's structure, with its cell estimated from like compounds, by learned potentials and a fit to DFT's volumes"}, "ground_state": {"method": "r²SCAN+rVV10", "program": "dft", "energy_above_hull_meV_per_atom": 0, "magnetic_order": "none"}, "run_times": {"this_property": ["r²SCAN+rVV10 single point with band energies, 6 runs (10 atoms, 36 k-points): from 26 s (bands at 52 k-points) to 2.8 min (bands at 320 k-points) on 16 vCPUs (Intel Xeon), summing to 8.6 min.", "r²SCAN+rVV10 single point with band energies (10 atoms, 36 k-points, bands at 2 k-points): 76 s on 4 vCPUs (Intel Xeon).", "BoltzTraP2, band interpolation and Boltzmann transport (10 atoms, 6 bands, 626 irreducible k-points): 21 s on 4 vCPUs (AMD EPYC).", "Together these used 2.4 vCPU-hours."]}}